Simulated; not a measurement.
{"series": "Local modes of F on a site of O paired with another defect, in wurtzite ZnO", "what_changes": "the partner, with the pair's charge", "about": "These values are gathered from the members' own records, and the series may have further members that aren't given here. A pair of members is compared in the methods that have both. The methods disagree on it if two put it in opposite orders, each by more than any stated margin, and it's otherwise too close to tell if one is within that margin. Signs are counted likewise. A percentage is null where the mean size is within the margin. Agreement between methods doesn't show that they're right.", "quantities": [{"quantity": "the harmonic wavenumber of the highest local vibrational mode of the defect's light atoms and their neighbours, in cm⁻¹", "methods_and_checks": ["Plane-wave PAW DFT in VASP, by finite displacements, in cells of 64 to 224 sites. Each method relaxes the defect itself, on one fixed lattice. A mode counts as local only outside the host's phonon bands, so a defect with none may still vibrate faster than one whose mode lies in a gap between them. Another method's value is for the mode that is highest in r²SCAN, though it may not be that method's own highest. It's r²SCAN's value times their ratio, which may be from a smaller cell or fewer k-points. A small v is a vacancy. For modes of heavier atoms, r²SCAN passed a check against 45 measured lines in semiconductors, with none in an oxide. It found no mode for one. Its harmonic values of the rest were 2.0% off on average and 9% at worst, and its changes between defects in one host were 8% off, with the right sign in 269 of the 270 that were over 3%. HSE06 was about 2% off, and PBEsol and RPBE 3 to 4% too low."], "members": [{"member": "F_O–v_O(+1)", "note": "In r²SCAN no such mode was found."}, {"member": "F_O–Na_Zn(0)", "note": "In r²SCAN it lies in the gap between the host's phonon bands, from 269 to 379 cm⁻¹. The light atom with the largest share is F (55%), which is nearest to Zn at 2.10 Å and Zn at 2.10 Å.", "r²SCAN": 323.0, "HSE06": 319.0, "PBEsol": 307.0, "RPBE": 343.0}, {"member": "Cu_Zn–F_O(+1)", "note": "In r²SCAN it lies in the gap between the host's phonon bands, from 269 to 379 cm⁻¹. The light atom with the largest share is F (84%), which is nearest to Zn at 2.09 Å and Zn at 2.09 Å.", "r²SCAN": 295.0, "HSE06": 288.0, "PBEsol": 284.0, "RPBE": 299.0}], "agreement": {"margin": 10.0, "all methods": {"on_each_member's_sign": {"agree": 2, "disagree": 0}, "on_each_pair's_order": {"agree": 1, "disagree": 0}}, "HSE06 against r²SCAN": {"on_each_member's_sign": {"agree": 2, "disagree": 0}, "on_each_pair's_order": {"agree": 1, "disagree": 0}, "mean_difference": -5.5, "mean_absolute_difference_as_percent_of_the_mean_size": 1.8, "mean_absolute_difference_in_changes_between_members_as_percent_of_their_mean_size": 10.7}, "PBEsol against r²SCAN": {"on_each_member's_sign": {"agree": 2, "disagree": 0}, "on_each_pair's_order": {"agree": 1, "disagree": 0}, "mean_difference": -13.5, "mean_absolute_difference_as_percent_of_the_mean_size": 4.4, "mean_absolute_difference_in_changes_between_members_as_percent_of_their_mean_size": 17.9}, "RPBE against r²SCAN": {"on_each_member's_sign": {"agree": 2, "disagree": 0}, "on_each_pair's_order": {"agree": 1, "disagree": 0}, "mean_difference": 12.0, "mean_absolute_difference_as_percent_of_the_mean_size": 3.9, "mean_absolute_difference_in_changes_between_members_as_percent_of_their_mean_size": 57.1}}}]}